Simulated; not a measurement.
{"formula": "La3AcRu", "space_group": "C2/m", "property": "Bader charges", "method": {"name": "r²SCAN, with Bader's analysis of the density", "program": "our DFT code", "known_error": "In our tests on over 100 crystals, our DFT code's and VASP's mean charges of an element differed by 0.01 e in the median, and by about 0.3 e at most, in perchlorates, where our DFT code's match a calculation with all the electrons."}, "notes": ["Sites are numbered by element in the order of the structure's list, and are given only where an element's atoms differ by 0.05 e or more.", "A Bader charge is not an oxidation state: in a salt it's usually smaller, and in an alloy it also counts how the atoms share the space.", "Our own script averages the atoms' charges, and gives any maximum of the density on a bond between two like atoms of a non-metal or metalloid to those atoms.", "Electrons between the atoms, as in an electride, count as an atom's unless the density has a maximum there.", "The values leave out spin–orbit coupling."], "values": {"mean_charges_e": {"La": 0.55, "Ac": 0.38, "Ru": -2.03}, "charges_of_unlike_sites_e": {"La1": 0.61, "La2": 0.52}, "mean_basin_volumes_Å3": {"La": 35.1, "Ac": 42.8, "Ru": 31.5}}, "structure": {"cell": {"a": 12.664, "b": 8.852, "c": 8.86, "beta": 133.64}, "sites": [["La", "4i", 0.0355, 0, 0.3264], ["La", "8j", 0.2496, 0.2114, 0.2069], ["Ac", "4i", 0.4533, 0, 0.739], ["Ru", "4i", 0.2386, 0, 0.8624]], "relaxed_in": "r²SCAN", "starting_structure": "a guess, made by putting other elements into another crystal's structure, and relaxing or resizing it with learned potentials"}, "ground_state": {"method": "r²SCAN", "program": "our DFT code", "energy_above_hull_meV_per_atom": 0, "magnetic_order": "none"}, "run_times": {"this_property": ["Our DFT code, r²SCAN single point with Bader charges (10 atoms, 256 k-points): 29 s on 16 vCPUs (Intel Xeon)."]}}